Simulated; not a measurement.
{"material": "Fm-3m MgO(100) on Fm-3m BaO(100)", "family": "junctions of semiconductors and insulators", "design": {"substrate": "BaO", "film": "MgO", "fit": 1}, "method": "One abrupt interface between two stoichiometric slabs in vacuum, at 0 K, with the film strained to the substrate. Indices are on the axes of each space group's standard setting. Each crystal was relaxed beforehand in r²SCAN+rVV10 in VASP. The learned potential PET-MAD ranked its faces and endings, and with D3 chose the arrangement, and but for magnetic metals and some other magnets set the film's thinning and inner displacements and each slab's far face, which DFT holds as they are. r²SCAN+rVV10 in our DFT code (PAW, 480 eV, dipole correction) relaxed up to 6 Å on each side of the interface, and the same atoms of each slab alone, for up to three pairs of endings. The values are those of the pair with the highest work of separation less the cost of its two cuts, which is the potential's less what the bare slabs gain in DFT. Band edges are those of the unstrained bulk crystals in HSE06, plus any spin–orbit shift from r²SCAN in VASP, lined up by the atoms' potentials in each slab's middle, and followed to the interface along any field there.", "check_against_measurements": {"summary": "The valence offsets were compared with published measurements on 103 pairs, whatever face was measured, and the conduction offsets on 40, many of them derived from measured gaps. They were 0.91 and 0.93 eV off (root mean square). Half of the valence offsets were within 0.38 eV, but 19 missed by over 1 eV, and the worst by 3.9 eV. Sorted afterwards, those with a face that is said to be made neutral by a partly filled plane, or with a warning of a field, did no better than predicting no change, and those with a gap of over 6 eV were about 1.2 eV off. The work and the dipole are unchecked. About a fifth of the library was added after this comparison: most of its magnets, ordered alloys and semimetals, every crystal of over 24 atoms, and those with Pr, Nd or a noble gas.", "properties": {"valence offset": {"bar": "missed, with a mean error in a change of 0.92 eV, against a bar of 0.35 and 1.76 for predicting no change", "least_change_taken_as_resolved": "0.95 eV"}, "conduction offset": {"bar": "missed, with a mean error in a change of 0.70 eV, against a bar of 0.35 and 1.42 for predicting no change", "least_change_taken_as_resolved": "0.95 eV"}}}, "known_limit": "Our DFT code often warns that a k-mesh, which is shifted off Γ, lacks the crystal's symmetry. For 107 bulk crystals with that warning, the HSE06 gaps were within 0.1 eV of VASP's. Its effect on the slabs is untested.", "warnings": ["Nothing tests how far the two crystals would react in time, or whether this interface could be grown. Other faces, endings or oxygen contents can give very different values."], "substrate": {"formula": "BaO", "space_group": "Fm-3m", "lattice_lengths_A": [5.516, 5.516, 5.516], "face": "(100)", "cells_in_the_ending": 1, "outer_planes_before_relaxing": "BaO, BaO at 2.8 Å", "on_the_relaxed_bare_face": "each element's outermost atom lies at a depth of 0.0 Å for Ba and 0.1 Å for O", "hse06_gap_eV": 3.23, "r2scan_rvv10_gap_without_spin_orbit_coupling_eV": 2.27, "spin_orbit_coupling_included": true, "bare_ionisation_energy_eV": 4.07, "bare_electron_affinity_eV": 0.84}, "film": {"formula": "MgO", "space_group": "Fm-3m", "lattice_lengths_A": [4.185, 4.185, 4.185], "face": "(100)", "cells_in_the_ending": 1, "outer_planes_before_relaxing": "MgO, MgO at 2.1 Å", "on_the_relaxed_bare_face": "each element's outermost atom lies at a depth of 0.0 Å for O and 0.0 Å for Mg", "note": "The lattice lengths are the unstrained crystal's, and the bare levels the strained film's.", "hse06_gap_eV": 6.69, "r2scan_rvv10_gap_without_spin_orbit_coupling_eV": 5.78, "spin_orbit_coupling_included": false, "bare_ionisation_energy_eV": 6.23, "bare_electron_affinity_eV": -0.47}, "fit": "9 cells of MgO(100) on 5 of BaO(100), with [01-1] along [01-3], in 76.1 Å² and 232 atoms; the film is strained by −1.8% and −1.8% in the plane and +1.2% along its normal", "values": {"valence_offset_eV": -1.1, "conduction_offset_eV": 2.37, "work_of_separation_J_per_m2": 0.47, "shortest_distance_across_A": 2.13, "interface_dipole_eV": 1.06, "alignment": "straddling (type I), with the lower conduction edge in BaO and the higher valence edge in BaO"}, "standard_errors": {}, "definitions": {"valence_offset_eV": "The film's valence edge less the substrate's.", "conduction_offset_eV": "The film's conduction edge less the substrate's.", "work_of_separation_J_per_m2": "The energy to part the interface into two relaxed slabs, with the film still strained.", "shortest_distance_across_A": "The shortest distance between an atom of the substrate and one of the film.", "interface_dipole_eV": "How far joining raises the film's levels against the substrate's, from where a common vacuum level puts them."}, "search": ["the learned potential PET-MAD, with D3's dispersion, relaxed 32 placings, and has a work of separation of 0.61 J/m² for this one", "BaO ends, before relaxing and in one cell of its face, in BaO, BaO at 2.8 Å", "MgO ends, before relaxing and in one cell of its face, in MgO, MgO at 2.1 Å"], "other_endings": [], "bonding": "shortest distance across 2.13 Å (Mg–O, the film's atom first); contacts within 1.17 times their covalent radii and 0.7 Å of both atoms' shortest: Mg–O 2.6 per nm² at 2.13 Å, O–Ba 7.9 per nm² at 2.95–3.20 Å, Mg–Ba 10.5 per nm² at 3.18–3.63 Å", "structure": {"cell_A": [[3.901, 7.801, 0.0], [-7.801, 3.901, 0.0], [0.0, 0.0, 50.4]], "symbols": "Ba O Ba O Ba O Ba O Ba O Ba O Ba O Ba O Ba O Ba O Ba O Ba O Ba O Ba O Ba O Ba O Ba O Ba O Ba O Ba O Ba O Ba O Ba O Ba O Ba O Ba O Ba O Ba O Ba O Ba O Ba O Ba O Ba O Ba O Ba O Mg O Mg O Mg O Mg O Mg O Mg O Mg O Mg O Mg O Mg O Mg O Mg O Mg O Mg O Mg O Mg O Mg O Mg O Mg O Mg O Mg O Mg O Mg O Mg O Mg O Mg O Mg O Mg O Mg O Mg O Mg O Mg O Mg O Mg O Mg O Mg O Mg O Mg O Mg O Mg O Mg O Mg O Mg O Mg O Mg O Mg O Mg O Mg O Mg O Mg O Mg O Mg O Mg O Mg O Mg O Mg O Mg O Mg O Mg O Mg O Mg O Mg O Mg O Mg O Mg O Mg O Mg O Mg O Mg O Mg O Mg O Mg O Mg O Mg O Mg O Mg O Mg O Mg O Mg O Mg O Mg O", "substrate_atoms": 70, "positions_from_the_learned_potential_A": [[-3.9, 7.8, 6.96], [-1.96, 5.84, 7.1], [-1.95, 5.85, 9.69], [-3.91, 7.81, 9.63], [-3.9, 7.8, 12.47], [-1.95, 5.85, 12.47], [-1.95, 5.85, 15.23], [-3.9, 7.8, 15.23], [-3.9, 7.8, 17.98], [-1.95, 5.85, 17.98], [-1.94, 5.85, 20.73], [-3.97, 7.79, 20.88], [-3.88, 3.81, 23.44], [-1.92, 5.86, 23.29], [-3.9, 11.7, 6.96], [-1.96, 9.74, 7.1], [-1.95, 9.76, 9.69], [-0.01, 0.0, 9.63], [-3.9, 11.7, 12.47], [-1.95, 9.75, 12.47], [-1.95, 9.75, 15.23], [-3.9, 11.7, 15.23], [-3.9, 11.7, 17.98], [-1.95, 9.75, 17.98], [-1.95, 9.75, 20.73], [-7.79, 3.9, 20.85], [-3.78, 7.75, 23.48], [-1.99, 9.85, 23.28], [-0.0, 3.9, 6.96], [-5.86, 5.84, 7.1], [-5.85, 5.85, 9.69], [-0.01, 3.9, 9.63], [-0.0, 3.9, 12.47], [-5.85, 5.85, 12.47], [-5.85, 5.85, 15.23], [-0.0, 3.9, 15.23], [-0.0, 3.9, 17.98], [-5.85, 5.85, 17.98], [-5.83, 5.84, 20.78], [0.07, 3.92, 20.87], [-7.78, 3.9, 23.52], [-5.58, 5.79, 23.85], [-0.0, 7.8, 6.96], [1.95, 5.84, 7.1], [1.95, 5.85, 9.69], [-0.01, 7.81, 9.63], [-0.0, 7.8, 12.47], [1.95, 5.85, 12.47], [1.95, 5.85, 15.23], [-0.0, 7.8, 15.23], [-0.0, 7.8, 17.98], [1.95, 5.85, 17.98], [1.94, 5.86, 20.78], [0.05, 7.78, 20.78], [-0.12, 3.95, 23.49], [1.71, 5.87, 23.85], [-3.9, 3.9, 6.96], [-1.96, 1.94, 7.1], [-1.95, 1.95, 9.69], [-3.91, 3.9, 9.63], [-3.9, 3.9, 12.47], [-1.95, 1.95, 12.47], [-1.95, 1.95, 15.23], [-3.9, 3.9, 15.23], [-3.9, 3.9, 17.98], [-1.95, 1.95, 17.98], [-1.93, 1.94, 20.72], [-3.93, 3.93, 20.78], [0.01, 7.87, 23.45], [-1.89, 1.84, 23.27], [-5.18, 5.81, 43.43], [-3.22, 6.46, 43.44], [-3.23, 6.46, 41.32], [-5.18, 5.81, 41.3], [-1.27, 7.11, 39.21], [-3.23, 6.46, 39.19], [-3.22, 6.46, 37.08], [-3.87, 8.41, 37.08], [-5.17, 5.81, 34.97], [-3.22, 6.46, 34.97], [-3.22, 6.46, 32.85], [-2.57, 4.51, 32.85], [-5.18, 5.81, 30.73], [-3.22, 6.46, 30.75], [-3.27, 6.45, 28.59], [-5.19, 5.81, 28.69], [-5.28, 5.82, 25.9], [-3.25, 6.48, 26.43], [-3.87, 8.41, 43.43], [-1.92, 9.06, 43.44], [-1.92, 9.06, 41.32], [-3.88, 8.41, 41.3], [0.03, 9.71, 39.21], [-1.92, 9.06, 39.19], [-1.92, 9.06, 37.08], [-2.57, 11.01, 37.08], [-3.87, 8.41, 34.97], [-1.92, 9.06, 34.97], [-1.92, 9.06, 32.85], [-1.27, 7.11, 32.85], [-3.88, 8.41, 30.73], [-1.92, 9.06, 30.74], [-1.92, 9.05, 28.64], [-3.88, 8.41, 28.64], [-3.88, 8.41, 26.62], [-1.92, 9.03, 26.54], [-2.57, 11.01, 43.43], [-4.53, 3.86, 43.44], [-4.53, 3.86, 41.32], [-2.58, 11.01, 41.3], [-2.57, 4.51, 39.21], [-4.53, 3.86, 39.19], [-4.52, 3.86, 37.08], [-5.17, 5.81, 37.08], [-2.57, 11.01, 34.97], [-4.52, 3.86, 34.97], [-4.52, 3.86, 32.85], [0.03, 9.71, 32.85], [-2.57, 11.02, 30.73], [-4.52, 3.85, 30.74], [-4.54, 3.9, 28.59], [-2.57, 11.01, 28.62], [-2.55, 10.98, 26.54], [-4.52, 3.85, 26.37], [-2.57, 4.51, 43.43], [-0.62, 5.16, 43.44], [-0.62, 5.16, 41.32], [-2.58, 4.51, 41.3], [1.33, 5.81, 39.21], [-0.62, 5.16, 39.19], [-0.62, 5.16, 37.08], [-1.27, 7.11, 37.08], [-2.57, 4.51, 34.97], [-0.62, 5.16, 34.97], [-0.62, 5.16, 32.85], [0.03, 3.21, 32.85], [-2.57, 4.52, 30.73], [-0.63, 5.16, 30.75], [-0.58, 5.17, 28.59], [-2.58, 4.52, 28.62], [-2.58, 4.55, 26.54], [-0.61, 5.14, 26.42], [-1.27, 7.11, 43.43], [0.68, 7.76, 43.44], [0.68, 7.76, 41.32], [-1.28, 7.11, 41.3], [2.63, 8.41, 39.21], [0.68, 7.76, 39.19], [0.68, 7.76, 37.08], [0.03, 9.71, 37.08], [-1.27, 7.11, 34.97], [0.68, 7.76, 34.97], [0.68, 7.76, 32.85], [1.33, 5.81, 32.85], [-1.27, 7.1, 30.73], [0.67, 7.77, 30.74], [0.69, 7.72, 28.59], [-1.27, 7.1, 28.61], [-1.28, 7.07, 26.53], [0.67, 7.78, 26.37], [0.03, 9.71, 43.43], [-1.92, 2.56, 43.44], [-1.92, 2.56, 41.32], [0.02, 9.71, 41.3], [0.03, 3.21, 39.21], [-1.92, 2.56, 39.19], [-1.92, 2.56, 37.08], [-2.57, 4.51, 37.08], [0.03, 9.71, 34.97], [-1.92, 2.56, 34.97], [-1.92, 2.56, 32.85], [2.63, 8.41, 32.85], [0.03, 9.71, 30.73], [-1.92, 2.56, 30.74], [-1.93, 2.57, 28.64], [0.03, 9.71, 28.62], [0.03, 9.71, 26.55], [-1.93, 2.59, 26.54], [0.03, 3.21, 43.43], [-5.83, 7.76, 43.44], [-5.83, 7.76, 41.32], [0.02, 3.21, 41.3], [-3.87, 8.41, 39.21], [-5.83, 7.76, 39.19], [-5.82, 7.76, 37.08], [1.33, 5.81, 37.08], [0.03, 3.21, 34.97], [-5.82, 7.76, 34.97], [-5.82, 7.76, 32.85], [-5.17, 5.81, 32.85], [0.03, 3.21, 30.73], [-5.83, 7.76, 30.76], [-5.83, 7.76, 28.57], [0.03, 3.21, 28.64], [0.03, 3.21, 26.62], [-5.83, 7.77, 26.42], [1.33, 5.81, 43.43], [-4.53, 10.36, 43.44], [-4.53, 10.36, 41.32], [1.32, 5.81, 41.3], [-2.57, 11.01, 39.21], [-4.53, 10.36, 39.19], [-4.52, 10.36, 37.08], [2.63, 8.41, 37.08], [1.33, 5.81, 34.97], [-4.52, 10.36, 34.97], [-4.52, 10.36, 32.85], [-3.87, 8.41, 32.85], [1.33, 5.81, 30.73], [-4.52, 10.36, 30.75], [-4.56, 10.36, 28.6], [1.33, 5.81, 28.69], [1.43, 5.81, 25.9], [-4.48, 10.38, 26.45], [2.63, 8.41, 43.43], [-7.13, 5.16, 43.44], [-7.13, 5.16, 41.32], [2.63, 8.41, 41.3], [-5.18, 5.81, 39.21], [-7.13, 5.16, 39.19], [-7.12, 5.16, 37.08], [0.03, 3.21, 37.08], [2.63, 8.41, 34.97], [-7.12, 5.16, 34.97], [-7.12, 5.16, 32.85], [-2.57, 11.01, 32.85], [2.63, 8.41, 30.73], [-7.13, 5.16, 30.75], [-7.09, 5.16, 28.6], [2.62, 8.41, 28.62], [2.6, 8.44, 26.55], [-7.17, 5.15, 26.45]], "relaxed_positions_A": [[-3.9, 7.8, 6.96], [-1.96, 5.84, 7.1], [-1.95, 5.85, 9.69], [-3.91, 7.81, 9.63], [-3.9, 7.8, 12.47], [-1.95, 5.85, 12.47], [-1.95, 5.85, 15.23], [-3.9, 7.8, 15.23], [-3.9, 7.8, 17.98], [-1.95, 5.85, 17.98], [-1.95, 5.85, 20.71], [-3.96, 7.78, 20.85], [-3.88, 3.81, 23.47], [-1.93, 5.86, 23.25], [-3.9, 11.7, 6.96], [-1.96, 9.74, 7.1], [-1.95, 9.76, 9.69], [-0.01, 0.0, 9.63], [-3.9, 11.7, 12.47], [-1.95, 9.75, 12.47], [-1.95, 9.75, 15.23], [-3.9, 11.7, 15.23], [-3.9, 11.7, 17.98], [-1.95, 9.75, 17.98], [-1.96, 9.75, 20.71], [-7.79, 3.9, 20.8], [-3.78, 7.74, 23.53], [-1.99, 9.87, 23.24], [-0.0, 3.9, 6.96], [-5.86, 5.84, 7.1], [-5.85, 5.85, 9.69], [-0.01, 3.9, 9.63], [0.0, 3.9, 12.47], [-5.85, 5.85, 12.47], [-5.85, 5.85, 15.23], [0.0, 3.9, 15.23], [0.0, 3.9, 17.98], [-5.85, 5.85, 17.98], [-5.84, 5.84, 20.81], [0.07, 3.92, 20.84], [-7.78, 3.9, 23.57], [-5.57, 5.79, 23.81], [-0.0, 7.8, 6.96], [1.95, 5.84, 7.1], [1.95, 5.85, 9.69], [-0.01, 7.81, 9.63], [0.0, 7.8, 12.47], [1.95, 5.85, 12.47], [1.95, 5.85, 15.23], [0.0, 7.8, 15.23], [0.0, 7.8, 17.98], [1.95, 5.85, 17.98], [1.95, 5.86, 20.82], [0.05, 7.77, 20.75], [-0.12, 3.95, 23.53], [1.7, 5.87, 23.8], [-3.9, 3.9, 6.96], [-1.96, 1.94, 7.1], [-1.95, 1.95, 9.69], [-3.91, 3.9, 9.63], [-3.9, 3.9, 12.47], [-1.95, 1.95, 12.47], [-1.95, 1.95, 15.23], [-3.9, 3.9, 15.23], [-3.9, 3.9, 17.98], [-1.95, 1.95, 17.98], [-1.93, 1.94, 20.71], [-3.94, 3.93, 20.75], [0.0, 7.87, 23.47], [-1.89, 1.82, 23.24], [-5.18, 5.81, 43.45], [-3.23, 6.46, 43.47], [-3.23, 6.46, 41.34], [-5.18, 5.81, 41.32], [-1.28, 7.11, 39.23], [-3.23, 6.46, 39.21], [-3.23, 6.46, 37.11], [-3.88, 8.41, 37.11], [-5.18, 5.81, 34.99], [-3.23, 6.46, 34.99], [-3.23, 6.46, 32.87], [-2.58, 4.51, 32.87], [-5.18, 5.82, 30.75], [-3.22, 6.47, 30.75], [-3.27, 6.45, 28.61], [-5.19, 5.82, 28.68], [-5.28, 5.82, 25.92], [-3.25, 6.48, 26.4], [-3.88, 8.41, 43.45], [-1.93, 9.06, 43.47], [-1.93, 9.06, 41.34], [-3.88, 8.41, 41.32], [0.02, 9.71, 39.23], [-1.93, 9.06, 39.21], [-1.93, 9.06, 37.11], [-2.58, 11.01, 37.11], [-3.88, 8.41, 34.99], [-1.93, 9.06, 34.99], [-1.93, 9.06, 32.87], [-1.28, 7.11, 32.87], [-3.89, 8.41, 30.76], [-1.93, 9.06, 30.74], [-1.92, 9.05, 28.65], [-3.88, 8.42, 28.64], [-3.89, 8.42, 26.63], [-1.92, 9.03, 26.52], [-2.58, 11.01, 43.45], [-4.53, 3.86, 43.47], [-4.53, 3.86, 41.34], [-2.58, 11.01, 41.32], [-2.58, 4.51, 39.23], [-4.53, 3.86, 39.21], [-4.53, 3.86, 37.11], [-5.18, 5.81, 37.11], [-2.58, 11.01, 34.99], [-4.53, 3.86, 34.99], [-4.53, 3.86, 32.87], [0.02, 9.71, 32.87], [-2.58, 11.02, 30.75], [-4.53, 3.86, 30.75], [-4.54, 3.91, 28.61], [-2.57, 11.01, 28.61], [-2.55, 10.99, 26.55], [-4.52, 3.85, 26.35], [-2.58, 4.51, 43.45], [-0.63, 5.16, 43.47], [-0.63, 5.16, 41.34], [-2.58, 4.51, 41.32], [1.32, 5.81, 39.23], [-0.63, 5.16, 39.21], [-0.63, 5.16, 37.11], [-1.28, 7.11, 37.11], [-2.58, 4.51, 34.99], [-0.63, 5.16, 34.99], [-0.63, 5.16, 32.87], [0.02, 3.21, 32.87], [-2.58, 4.52, 30.75], [-0.63, 5.16, 30.75], [-0.58, 5.18, 28.61], [-2.58, 4.53, 28.61], [-2.58, 4.55, 26.55], [-0.61, 5.14, 26.39], [-1.28, 7.11, 43.45], [0.67, 7.76, 43.47], [0.67, 7.76, 41.34], [-1.28, 7.11, 41.32], [2.62, 8.41, 39.23], [0.67, 7.76, 39.21], [0.67, 7.76, 37.11], [0.02, 9.71, 37.11], [-1.28, 7.11, 34.99], [0.67, 7.76, 34.99], [0.67, 7.76, 32.87], [1.32, 5.81, 32.87], [-1.28, 7.11, 30.75], [0.67, 7.77, 30.75], [0.68, 7.72, 28.61], [-1.28, 7.1, 28.61], [-1.28, 7.08, 26.54], [0.66, 7.78, 26.35], [0.02, 9.71, 43.45], [-1.93, 2.56, 43.47], [-1.93, 2.56, 41.34], [0.02, 9.71, 41.32], [0.02, 3.21, 39.23], [-1.93, 2.56, 39.21], [-1.93, 2.56, 37.11], [-2.58, 4.51, 37.11], [0.02, 9.71, 34.99], [-1.93, 2.56, 34.99], [-1.93, 2.56, 32.87], [2.62, 8.41, 32.87], [0.02, 9.71, 30.75], [-1.93, 2.57, 30.74], [-1.94, 2.57, 28.65], [0.02, 9.71, 28.62], [0.02, 9.72, 26.57], [-1.93, 2.6, 26.53], [0.02, 3.21, 43.45], [-5.83, 7.76, 43.47], [-5.83, 7.76, 41.34], [0.02, 3.21, 41.32], [-3.88, 8.41, 39.23], [-5.83, 7.76, 39.21], [-5.83, 7.76, 37.11], [1.32, 5.81, 37.11], [0.02, 3.21, 34.99], [-5.83, 7.76, 34.99], [-5.83, 7.76, 32.87], [-5.18, 5.81, 32.87], [0.03, 3.22, 30.75], [-5.83, 7.76, 30.76], [-5.83, 7.76, 28.59], [0.03, 3.21, 28.64], [0.03, 3.21, 26.63], [-5.83, 7.77, 26.39], [1.32, 5.81, 43.45], [-4.53, 10.36, 43.47], [-4.53, 10.36, 41.34], [1.32, 5.81, 41.32], [-2.58, 11.01, 39.23], [-4.53, 10.36, 39.21], [-4.53, 10.36, 37.11], [2.62, 8.41, 37.11], [1.32, 5.81, 34.99], [-4.53, 10.36, 34.99], [-4.53, 10.36, 32.87], [-3.88, 8.41, 32.87], [1.33, 5.81, 30.75], [-4.52, 10.37, 30.75], [-4.56, 10.36, 28.61], [1.33, 5.81, 28.68], [1.43, 5.82, 25.92], [-4.48, 10.38, 26.42], [2.62, 8.41, 43.45], [-7.13, 5.16, 43.47], [-7.13, 5.16, 41.34], [2.62, 8.41, 41.32], [-5.18, 5.81, 39.23], [-7.13, 5.16, 39.21], [-7.13, 5.16, 37.11], [0.02, 3.21, 37.11], [2.62, 8.41, 34.99], [-7.13, 5.16, 34.99], [-7.13, 5.16, 32.87], [-2.58, 11.01, 32.87], [2.62, 8.41, 30.75], [-7.14, 5.16, 30.75], [-7.1, 5.17, 28.61], [2.62, 8.42, 28.62], [2.59, 8.44, 26.56], [-7.18, 5.15, 26.42]], "largest_force_eV_per_A": 0.036}, "run_times": ["structure search with the learned potential PET-MAD and D3 (232 atoms): 313 s on 16 vCPUs (AMD EPYC).", "r²SCAN+rVV10 potentials and edges of a bulk crystal in our DFT code, 2 runs (2 atoms): 4 to 6 s each on 16 vCPUs (AMD EPYC, Intel Xeon).", "HSE06 band edges of a bulk crystal in our DFT code, 2 runs (2 atoms): 4 to 5 s each on 16 vCPUs (AMD EPYC).", "r²SCAN+rVV10 relaxation of a slab in our DFT code, 3 runs (70 to 232 atoms): 39 to 507 s each on 16 vCPUs (AMD EPYC).", "r²SCAN+rVV10 single point of a slab in our DFT code, 3 runs (70 to 232 atoms): 31 to 940 s each on 16 vCPUs (AMD EPYC, Intel Xeon)."]}